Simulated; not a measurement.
{"formula": "SrCuAl2", "space_group": "Cmcm", "property": "orbital make-up of the electronic states", "method": {"name": "r²SCAN, with Löwdin's projections of the states", "program": "our DFT code", "known_error": "In our tests on 61 crystals, our DFT code and VASP agreed within 0.05 eV on a centre and 1 point on a share nine times in ten, but another choice of orbitals often changes a share by 10 to 60% of itself, and typically moves a centre by 0.1 eV, or by 0.3 for an early metal's d and 0.7 for a metal's p."}, "notes": ["Our DFT code projects the states on free atoms' orbitals, made orthogonal by Löwdin's method, and our own script averages over energy, so counts and shares are approximate.", "A shell's centre is the mean energy of the middle 80% of its filled states, over all its element's atoms, and its marks are the means around their 10% and 90% points. Its count includes its share of the bonds, so a formally empty shell has one too.", "Energies are from the Fermi level, and states are counted down to −12 eV, or −17 for Al 3p. A shell may have gaps between its marks, so its centre is a mean and needn't be a level. Weight in a distant band can pull a mark far out, and the centre too.", "Densities of states are of both spins, and are converged to about 5%, except beside narrow peaks and in dips. Those at the Fermi level are averaged over about 0.1 eV, so beside a steep edge they take in its tail.", "The rest of the states lies in shells that aren't named, such as most elements' outer s, or in no orbital, as between the atoms. Most metals' empty p shells aren't projected on, so their neighbours' counts and shares take in part of that weight.", "The empty d shell of Sr is projected on for the shares, and not for the counts.", "The d shell of Sr is wide enough to take in part of the neighbours' states, so its weight at the Fermi level can be too high."], "structure": {"cell": {"a": 4.118, "b": 11.641, "c": 7.238}, "sites": [["Sr", "4c", 0, 0.0447, 0.25], ["Cu", "4c", 0, 0.7694, 0.25], ["Al", "8f", 0, 0.3187, 0.0641]], "relaxed_in": "r²SCAN", "starting_structure": "a guess, made by putting other elements into another crystal's structure, and relaxing or resizing it with learned potentials"}, "values": {"filled_shells": {"Cu 3d": {"electrons_per_atom": 9.7, "centre_eV": -3.73, "lower_mark_eV": -4.4, "upper_mark_eV": -3.0}, "Al 3p": {"electrons_per_atom": 2.7, "centre_eV": -2.6, "lower_mark_eV": -6.3, "upper_mark_eV": -0.5}}, "states_at_the_fermi_level_per_eV_per_atom": 0.4, "mean_states_per_eV_per_atom_in_ranges_from_the_fermi_level": {"−1.5 to 0 eV": 0.47, "−0.3 to 0 eV": 0.43, "0 to 0.3 eV": 0.37, "0 to 1.5 eV": 0.33}, "shares_at_the_fermi_level_percent": {"Al 3p": 48, "Sr 4d": 32, "Cu 3d": 5, "the rest": 15}, "states_at_the_fermi_level_per_eV_per_atom_of_its_element": {"Sr 4d": 0.52, "Cu 3d": 0.078, "Al 3p": 0.39}}, "ground_state": {"method": "r²SCAN", "program": "our DFT code", "energy_above_hull_meV_per_atom": 0, "magnetic_order": "none"}, "notes_on_the_results": {"notes": ["Within 1.5 eV of the Fermi level the density of states, per eV and atom and averaged over about 0.1 eV, is highest (0.56) at −1.05 eV. Within 1.5 eV of the Fermi level it is lowest (0.23) at +0.60 eV."]}, "run_times": {"this_property": ["Our DFT code, r²SCAN single point with density of states, 2 runs (8 atoms, 405 k-points, 2,601-point k-mesh for the density of states): 21 to 23 s each on 16 vCPUs (AMD EPYC).", "Of these, the runs added for the analysis of the shells (methods run: r²SCAN) used 5.6 vCPU-minutes.", "Of these, the runs added for the analysis of the Fermi level (methods run: r²SCAN) used 6.1 vCPU-minutes.", "A calculation may also rest on runs that weren't added for it."]}}